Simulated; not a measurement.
{"title": "I dissolved in Ir, between its sites and at its vacancies", "series": ["I in elemental metals, at vacancies", "I in elemental metals, between the sites", "Light impurities in Ir, at vacancies", "Light impurities in Ir, between the sites"], "method": "Plane-wave PAW DFT in VASP 6.6.1, in a neutral periodic cell of the ideal crystal, of fixed size, with no spin–orbit coupling. The supercells have no spin, though PBEsol tested the guest's main structures for a moment. The learned potentials PET-OMat-S 1.0 and PET-MAD-S 1.6 proposed structures and shaped the optimiser's steps, and give none of the values. r²SCAN relaxed them with quicker settings: a coarse 2×2×2 k-mesh, a smearing of 0.2 eV, a cutoff of 400 eV, and softer PAW datasets, some with fewer semicore shells. Those also gave the guest's force constants, by central differences with the host held still. Its final energies are single points at 500 eV, with the recommended or harder datasets, on a 5×5×5 mesh in the coarse mesh's density (Harris's energy), extrapolated from a smearing of 0.1 eV to none. For those each structure was given any symmetry that it had within 0.1 Å, and stretched to those datasets' lattice, which was relaxed at 800 eV. r²SCAN+rVV10, PBEsol and RPBE gave single points at those structures on the coarse mesh, stretched to each one's own lattice (for r²SCAN+rVV10 only to first order, by the pressure), and take r²SCAN's correction for the mesh and its force constants. Each relaxed its own gases and elements.", "search": "Each potential relaxed the guest from starts all over the crystal and within 2.8 Å of each vacancy, and shook the lowest forms. r²SCAN screened the unlike low ones by single points, and relaxed the likeliest. A lower form can be missed, and the guest meets no other defect or guest. Twenty random cases were searched again, harder and from another seed but with the same potentials. They gave no lower interstitial, and one trap that was 0.04 eV lower. ", "definitions": "A solution energy is that of putting one guest atom in the crystal, in the lowest form found, and is positive where that costs energy. It's static unless it has the zero-point energies, of the guest and the gas alone. At a vacancy the guest may take the empty site or lie beside it, and the removed atom joins the host. A binding energy is that gained when an interstitial guest meets a vacancy that is already there. A solubility is the guests per host atom in equilibrium with 1 bar of each named gas, for an ideal gas and guests that don't meet. Above about −2 it only says how far the guest's activity must fall for the solution to be dilute, and any compound that the guest forms with the host would cap it. Values at a temperature count the guest's own harmonic vibrations and its equivalent places, but not the host's vibrations, expansion, melting or changes of phase, which can be worth a decade or two. A relaxation volume is the defect's swelling of the crystal at a fixed shape: the rise in the cell's pressure times its volume, over the bulk modulus for an even scaling of the perfect crystal. A free crystal's can differ much where the crystal is anisotropic or its atoms shift under pressure, and a small one even in sign. The strain energy is roughly what the even swelling would release, and hasn't been taken off.", "known_errors": "We found no sound measurement for this sort of guest and host, so these values are unchecked. In tests, a still finer mesh moved solution and binding energies by up to 0.07 eV (6%) in eight cases, harder datasets at 600 eV by up to 0.04 eV (1%) in six, and a self-consistent density moved five solution energies by up to 0.03 eV (1%). Seventeen metals' vacancies were within 3% of a second program's. The fine mesh's own correction can be 0.6 eV (20 to 60%), so the other methods, which borrow it, aren't wholly independent. The cell's size wasn't tested. Relaxation volumes come from the coarse mesh, and were up to 12% off for five interstitials, and probably about 20% for copper's vacancy, though one doubtful test gave 50%.", "doubts": ["Some of these results are doubtful; see the notes after them."], "host": {"name": "Ir", "structure": "face-centred cubic", "space_group": "Fm-3m (225)", "r²SCAN lattice constants, Å": [3.853, 3.853, 3.853], "r²SCAN bulk modulus, under a uniform stretch with no relaxation, GPa": 378, "supercell": "108 sites, about 12 Å or more from their images"}, "forms": {"as an interstitial": {"solution energy, eV": {"from I₂ gas": {"static": {"r²SCAN": 12.73, "r²SCAN+rVV10": 12.72, "PBEsol": 12.63, "RPBE": 12.2}, "with zero-point energies": {"r²SCAN": 12.77, "r²SCAN+rVV10": 12.77, "PBEsol": 12.67, "RPBE": 12.24}}, "from HI, leaving H₂": {"static": {"r²SCAN": 12.8, "r²SCAN+rVV10": 12.79, "PBEsol": 12.71, "RPBE": 12.24}, "with zero-point energies": {"r²SCAN": 12.85, "r²SCAN+rVV10": 12.83, "PBEsol": 12.75, "RPBE": 12.28}}}, "agreement": "r²SCAN, r²SCAN+rVV10, PBEsol and RPBE put the static solution energy from I₂ gas from 12.20 to 12.73 eV, a spread of 4% of r²SCAN's value.", "log₁₀ of the solubility in this form": {"under I₂": {"100 °C": {"r²SCAN": -178.0, "r²SCAN+rVV10": -178.0, "PBEsol": -176.7, "RPBE": -170.9}, "400 °C": {"r²SCAN": -101.2, "r²SCAN+rVV10": -101.2, "PBEsol": -100.4, "RPBE": -97.3}, "800 °C": {"r²SCAN": -65.5, "r²SCAN+rVV10": -65.5, "PBEsol": -65.1, "RPBE": -63.1}}, "under HI and H₂": {"100 °C": {"r²SCAN": -179.7, "r²SCAN+rVV10": -179.6, "PBEsol": -178.5, "RPBE": -172.1}, "400 °C": {"r²SCAN": -102.4, "r²SCAN+rVV10": -102.3, "PBEsol": -101.7, "RPBE": -98.1}, "800 °C": {"r²SCAN": -66.4, "r²SCAN+rVV10": -66.3, "PBEsol": -66.0, "RPBE": -63.8}}}, "r²SCAN's lowest form": {"form": "The guest lies 1.93 Å from the nearest site, which is one of Ir.", "guest's nearest atoms' distances, Å": {"Ir": [2.36, 2.36, 2.36, 2.36, 2.36, 2.36]}, "guest's Bader charge, e": 0.88, "guest's Bader volume, Å³": 12.9, "quanta of the guest's vibrations, meV": [34, 34, 34], "relaxation volume, Å³": 35.2, "strain energy of the fixed cell, eV": 0.95, "atoms around the guest (x y z from it, Å)": "Ir 0.00 0.00 -2.36; Ir 0.00 0.00 2.36; Ir -2.36 0.00 0.00; Ir 2.36 0.00 0.00; Ir 0.00 -2.36 0.00; Ir 0.00 2.36 0.00; Ir -1.93 -1.93 -1.93; Ir -1.93 1.93 -1.93; Ir 1.93 -1.93 -1.93; Ir 1.93 1.93 -1.93; Ir -1.93 -1.93 1.93; Ir -1.93 1.93 1.93; Ir 1.93 -1.93 1.93; Ir 1.93 1.93 1.93"}}, "at a vacancy": {"lone vacancy's formation energy, eV": {"r²SCAN": 1.64, "r²SCAN+rVV10": 1.8, "PBEsol": 1.82, "RPBE": 1.46}, "solution energy, with the making of the vacancy, eV": {"from I₂ gas": {"static": {"r²SCAN": 4.85, "r²SCAN+rVV10": 4.62, "PBEsol": 4.16, "RPBE": 4.72}, "with zero-point energies": {"r²SCAN": 4.86, "r²SCAN+rVV10": 4.63, "PBEsol": 4.17, "RPBE": 4.73}}, "from HI, leaving H₂": {"static": {"r²SCAN": 4.92, "r²SCAN+rVV10": 4.69, "PBEsol": 4.25, "RPBE": 4.75}, "with zero-point energies": {"r²SCAN": 4.93, "r²SCAN+rVV10": 4.7, "PBEsol": 4.25, "RPBE": 4.77}}}, "binding energy, eV": {"static": {"r²SCAN": 9.52, "r²SCAN+rVV10": 9.91, "PBEsol": 10.29, "RPBE": 8.94}, "with zero-point energies": {"r²SCAN": 9.55, "r²SCAN+rVV10": 9.94, "PBEsol": 10.32, "RPBE": 8.98}}, "agreement": "r²SCAN, r²SCAN+rVV10, PBEsol and RPBE put the static binding energy from 8.94 to 10.29 eV, a spread of 14% of r²SCAN's value.", "log₁₀ of the vacancies per host atom that would trap half of the guests": {"100 °C": {"r²SCAN": -129.9, "r²SCAN+rVV10": -135.2, "PBEsol": -140.4, "RPBE": -122.2}, "400 °C": {"r²SCAN": -72.6, "r²SCAN+rVV10": -75.5, "PBEsol": -78.4, "RPBE": -68.3}, "800 °C": {"r²SCAN": -46.0, "r²SCAN+rVV10": -47.9, "PBEsol": -49.7, "RPBE": -43.3}}, "log₁₀ of the solubility in this form, with vacancies in equilibrium": {"under I₂": {"100 °C": {"r²SCAN": -70.2, "r²SCAN+rVV10": -67.2, "PBEsol": -60.9, "RPBE": -68.5}, "400 °C": {"r²SCAN": -40.8, "r²SCAN+rVV10": -39.2, "PBEsol": -35.7, "RPBE": -39.9}, "800 °C": {"r²SCAN": -27.2, "r²SCAN+rVV10": -26.1, "PBEsol": -24.0, "RPBE": -26.6}}, "under HI and H₂": {"100 °C": {"r²SCAN": -71.9, "r²SCAN+rVV10": -68.7, "PBEsol": -62.7, "RPBE": -69.7}, "400 °C": {"r²SCAN": -42.0, "r²SCAN+rVV10": -40.2, "PBEsol": -36.9, "RPBE": -40.8}, "800 °C": {"r²SCAN": -28.0, "r²SCAN+rVV10": -26.9, "PBEsol": -24.9, "RPBE": -27.3}}}, "in r²SCAN": {"form": "The guest is on a site of Ir, 0.0 Å from its centre.", "guest's nearest atoms' distances, Å": {"Ir": [2.79, 2.79, 2.79, 2.79, 2.79, 2.79, 2.79, 2.79, 2.79, 2.79, 2.79, 2.79]}, "guest's Bader charge, e": 0.55, "guest's Bader volume, Å³": 15.6, "quanta of the guest's vibrations, meV": [12, 12, 12], "relaxation volume, Å³": 8.1, "strain energy of the fixed cell, eV": 0.05, "atoms around the guest (x y z from it, Å)": "Ir -1.97 -1.97 0.00; Ir -1.97 1.97 0.00; Ir 1.97 -1.97 0.00; Ir 1.97 1.97 0.00; Ir 0.00 -1.97 -1.97; Ir 0.00 1.97 -1.97; Ir -1.97 0.00 -1.97; Ir 1.97 0.00 -1.97; Ir 0.00 -1.97 1.97; Ir 0.00 1.97 1.97; Ir -1.97 0.00 1.97; Ir 1.97 0.00 1.97"}}}, "notes_on_the_results": {"doubts": ["The fixed cell holds 0.95 eV of strain with the lowest interstitial, and in a larger one its energy would probably be lower by half of that or more."]}, "run_times": ["a perfect crystal, relaxed in r²SCAN in VASP, 3 runs (1 atoms): 59 to 123 s each on 32 vCPUs (AMD EPYC, Intel Xeon).", "a perfect crystal, relaxed in PBEsol in VASP, 2 runs (1 atoms): 42 to 45 s each on 32 vCPUs (AMD EPYC).", "a perfect crystal, relaxed in RPBE in VASP, 2 runs (1 atoms): 52 to 57 s each on 32 vCPUs (AMD EPYC).", "a perfect crystal, relaxed in r²SCAN+rVV10 in VASP, 2 runs (1 atoms): 91 to 92 s each on 32 vCPUs (AMD EPYC).", "a reference gas, relaxed in r²SCAN in VASP, with its vibrations, 3 runs (2 atoms): 191 to 381 s each on 16 vCPUs (AMD EPYC, Intel Xeon).", "a reference gas, relaxed in PBEsol in VASP, with its vibrations, 3 runs (2 atoms): 65 to 195 s each on 16 vCPUs (AMD EPYC).", "a reference gas, relaxed in RPBE in VASP, with its vibrations, 3 runs (2 atoms): 65 to 102 s each on 16 vCPUs (AMD EPYC).", "a reference gas, relaxed in r²SCAN+rVV10 in VASP, with its vibrations, 3 runs (2 atoms): 435 to 550 s each on 16 vCPUs (AMD EPYC, Intel Xeon).", "single points in r²SCAN and r²SCAN+rVV10 in VASP, with Bader charges by critic2, and r²SCAN's levels on the fine mesh, 5 runs (107 to 109 atoms): 1,779 to 4,355 s each on 32 vCPUs (AMD EPYC, Intel Xeon).", "a PBEsol single point in VASP, on the coarse mesh, 5 runs (107 to 109 atoms): 445 to 817 s each on 16 vCPUs (AMD EPYC, Intel Xeon).", "a RPBE single point in VASP, on the coarse mesh, 5 runs (107 to 109 atoms): 798 to 1,190 s each on 16 vCPUs (AMD EPYC, Intel Xeon).", "a search for forms and paths with the learned potential PET-OMat-S 1.0, which only proposes structures (109 atoms): 588 s on 8 vCPUs (AMD EPYC).", "a search for forms and paths with the learned potential PET-MAD-S 1.6, which only proposes structures (109 atoms): 1,557 s on 8 vCPUs (AMD EPYC).", "the choice of the next runs, with any further paths from the learned potential PET-OMat-S 1.0, 4 runs: 3 to 6 s each on 4 vCPUs (AMD EPYC, Intel Xeon).", "a r²SCAN single point in VASP, to screen a proposed structure, 32 runs (109 atoms): 659 to 2,202 s each on 16 vCPUs (AMD EPYC, Intel Xeon).", "a r²SCAN relaxation in VASP, with the guest's force constants, 2 runs (108 to 109 atoms): 2,616 to 5,153 s each on 32 vCPUs (AMD EPYC).", "a r²SCAN search for a saddle in VASP, with the guest's force constants and a descent to its ends (109 atoms): 11,488 s on 32 vCPUs (AMD EPYC).", "PBEsol single points in VASP, with and without spin, 3 runs (108 to 109 atoms): 1,905 to 2,203 s each on 16 vCPUs (Intel Xeon).", "a search for single sites' forms with the learned potential PET-MAD-S 1.6, which only proposes structures (107 atoms): 290 s on 4 vCPUs (AMD EPYC).", "a search for single sites' forms with the learned potential PET-OMat-S 1.0, which only proposes structures (107 atoms): 127 s on 4 vCPUs (AMD EPYC).", "a r²SCAN relaxation in VASP (107 atoms): 1,349 s on 32 vCPUs (AMD EPYC).", "a search for the guest's forms at a vacancy with the learned potential PET-OMat-S 1.0, which only proposes structures (108 atoms): 152 s on 8 vCPUs (AMD EPYC).", "a search for the guest's forms at a vacancy with the learned potential PET-MAD-S 1.6, which only proposes structures (108 atoms): 287 s on 8 vCPUs (AMD EPYC)."]}